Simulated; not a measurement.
{"material": "amorphous Si₈₀Al₁₄Ti₆ oxynitride with 30% N", "family": "silicate, aluminate and oxynitride glasses", "design": {"Al": 14, "Mg": 0, "Sr": 0, "La": 0, "Y": 0, "Sc": 0, "Ta": 0, "Ti": 6, "nitrogen": 30}, "nominal_atomic_percent": {"Si": 29.87, "Al": 5.23, "Ti": 2.24, "O": 43.86, "N": 18.8}, "method": "One small cell of this glass, which a learned potential quenched from the melt. r²SCAN in the DFT code relaxed the atoms without spin, in a cell whose volume the potential had set, and HSE06 was run on the result. A gap lies between a cell's highest filled and lowest empty levels at Γ, so tail and defect states count. The formation energy is from the elements' crystals and O₂ and N₂ molecules, with no correction. The quench is many orders of magnitude faster than any real melt's, and the glass has no hydrogen or pores, so a deposited film may be denser or lighter. This composition may crystallise, unmix or lose nitrogen when it is really melted.", "check_against_measurements": "None of these values has been checked against measurements.", "atoms_in_the_cell": {"Al": 4, "N": 14, "O": 35, "Si": 23, "Ti": 2}, "shows_crystalline_order": false, "formation_energy_ev_per_atom": -2.325, "r2scan_gap_ev": 2.424, "hse06_gap_ev": 3.589, "relaxation": {"converged": true, "steps": 10, "energy_change_ev": -0.152, "largest_force_left_ev_per_angstrom": 0.037}, "structure_from_the_learned_potential": {"cubic_cell_side_angstrom": 10.051, "positions_angstrom": {"Al": [[4.513, 3.062, 6.444], [4.284, 6.518, 0.068], [3.55, 9.213, 4.285], [4.921, 5.579, 7.547]], "N": [[4.875, 7.562, 8.234], [8.27, 3.822, 6.071], [9.546, 9.066, 3.639], [2.856, 6.357, 1.196], [4.81, 9.271, 5.857], [1.181, 4.401, 6.789], [5.346, 4.881, 0.385], [2.314, 8.093, 3.349], [8.007, 0.898, 5.045], [9.91, 9.297, 6.766], [0.392, 9.621, 1.498], [9.302, 0.26, 9.279], [8.128, 1.5, 7.578], [6.745, 6.007, 7.455]], "O": [[0.949, 1.986, 5.728], [4.407, 6.803, 3.852], [7.573, 8.862, 1.774], [0.911, 5.642, 9.371], [2.61, 9.095, 7.16], [0.857, 4.482, 1.617], [7.031, 6.28, 2.045], [4.874, 0.129, 3.507], [3.517, 2.526, 5.134], [5.184, 7.741, 0.991], [2.428, 5.249, 3.599], [7.338, 8.847, 7.606], [9.139, 6.092, 5.997], [2.03, 0.665, 9.656], [2.156, 0.288, 4.456], [1.036, 8.398, 9.106], [5.261, 4.53, 3.162], [7.373, 3.728, 2.056], [3.283, 5.494, 8.347], [6.332, 2.3, 0.175], [5.976, 2.168, 5.905], [8.795, 2.886, 0.025], [4.41, 0.274, 8.444], [4.598, 4.875, 5.853], [3.868, 2.482, 9.926], [1.358, 6.908, 7.049], [8.225, 1.238, 2.004], [6.739, 5.882, 4.819], [0.105, 4.346, 4.207], [7.37, 7.397, 9.696], [5.176, 3.701, 8.028], [1.745, 2.636, 3.225], [0.536, 2.452, 8.395], [0.358, 7.003, 1.781], [2.935, 2.265, 7.572]], "Si": [[9.825, 4.623, 5.754], [8.598, 9.857, 7.767], [1.697, 5.61, 7.944], [7.612, 5.486, 6.138], [1.283, 4.195, 3.13], [3.028, 6.621, 2.903], [8.838, 9.781, 2.182], [7.65, 2.223, 6.123], [0.724, 9.766, 9.928], [9.157, 1.919, 8.866], [3.304, 1.336, 8.968], [5.213, 3.374, 9.666], [1.414, 2.769, 7.117], [1.173, 8.435, 7.472], [2.207, 1.871, 4.556], [6.236, 4.876, 1.869], [6.647, 7.492, 8.244], [5.222, 5.517, 4.438], [0.794, 8.37, 2.632], [1.231, 5.908, 0.902], [4.227, 9.005, 7.44], [7.667, 2.475, 1.114], [6.768, 7.616, 1.148]], "Ti": [[9.745, 0.18, 5.081], [5.922, 0.373, 4.916]]}}, "structure_relaxed_by_dft": {"cubic_cell_side_angstrom": 10.051, "positions_angstrom": {"Al": [[4.527, 3.075, 6.432], [4.344, 6.574, 0.142], [3.542, 9.218, 4.268], [4.909, 5.591, 7.547]], "N": [[4.865, 7.561, 8.299], [8.233, 3.824, 6.063], [9.599, 9.092, 3.64], [2.89, 6.337, 1.205], [4.759, 9.254, 5.857], [1.118, 4.387, 6.794], [5.377, 4.896, 0.38], [2.353, 8.099, 3.341], [8.009, 0.887, 5.04], [9.897, 9.312, 6.771], [0.409, 9.601, 1.486], [9.27, 0.246, 9.293], [8.082, 1.482, 7.592], [6.734, 6.011, 7.471]], "O": [[0.938, 1.991, 5.705], [4.425, 6.795, 3.847], [7.61, 8.857, 1.831], [0.931, 5.663, 9.366], [2.591, 9.078, 7.179], [0.856, 4.481, 1.6], [7.071, 6.274, 2.043], [4.932, 0.131, 3.522], [3.506, 2.573, 5.131], [5.218, 7.785, 1.077], [2.398, 5.263, 3.601], [7.316, 8.833, 7.584], [9.113, 6.091, 5.986], [2.013, 0.647, 9.629], [2.192, 0.315, 4.452], [0.992, 8.379, 9.094], [5.289, 4.527, 3.146], [7.406, 3.726, 2.061], [3.259, 5.459, 8.247], [6.339, 2.311, 0.181], [5.966, 2.128, 5.905], [8.801, 2.894, 0.02], [4.397, 0.286, 8.435], [4.641, 4.868, 5.842], [3.858, 2.492, 9.927], [1.337, 6.9, 7.023], [8.24, 1.244, 1.999], [6.752, 5.91, 4.821], [0.064, 4.361, 4.19], [7.369, 7.437, 9.714], [5.192, 3.694, 8.025], [1.718, 2.645, 3.222], [0.503, 2.395, 8.352], [0.412, 6.995, 1.805], [2.907, 2.269, 7.566]], "Si": [[9.789, 4.623, 5.737], [8.571, 9.851, 7.767], [1.676, 5.601, 7.918], [7.597, 5.49, 6.15], [1.265, 4.205, 3.124], [3.045, 6.614, 2.909], [8.872, 9.799, 2.173], [7.642, 2.212, 6.125], [0.706, 9.751, 9.91], [9.122, 1.898, 8.871], [3.285, 1.346, 8.965], [5.214, 3.381, 9.675], [1.387, 2.755, 7.105], [1.144, 8.423, 7.468], [2.215, 1.895, 4.548], [6.276, 4.875, 1.862], [6.646, 7.492, 8.268], [5.248, 5.511, 4.419], [0.833, 8.374, 2.636], [1.265, 5.905, 0.896], [4.206, 8.987, 7.473], [7.676, 2.48, 1.11], [6.806, 7.627, 1.182]], "Ti": [[9.734, 0.178, 5.081], [5.922, 0.329, 4.932]]}}, "run_times": ["a learned potential's quench at 7 K/ps in LAMMPS, 4 melts to a run, 4 runs (399 atoms): 4,714 to 5,205 s each on 4 vCPUs (AMD EPYC).", "a learned potential's quench of 6 small cells in LAMMPS (83 atoms): 313 s on 4 vCPUs (AMD EPYC).", "r²SCAN relaxation, 6 runs (78 to 83 atoms): 25 to 61 s each on 16 vCPUs (AMD EPYC, Intel Xeon).", "r²SCAN single point, 6 runs (78 to 83 atoms): 6 to 10 s each on 16 vCPUs (AMD EPYC).", "HSE06 single point, 6 runs (78 to 83 atoms): 17 to 23 s each on 16 vCPUs (AMD EPYC)."]}